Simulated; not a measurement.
{"subject": "a clean grain boundary", "material": "C (diamond)", "boundary": "Σ3 (55-7)/(-1-13)[1-10] asymmetric tilt boundary", "method": "Plane-wave PAW DFT in our DFT code, at 0 K, without vibrations or spin–orbit coupling. The cell is a periodic bicrystal of 240 atoms, with two equivalent boundaries about 11 Å apart. r²SCAN relaxed its atoms (to 0.01 eV/Å, from a shaken start in place of the program's test for saddles) and its third vector, with the other two held at r²SCAN's bulk lattice. The boundary's energy is the bicrystal's excess over the perfect crystal, on the same k-points in the plane. The work of separation is the energy to part one boundary into two faces in the same repeat, so it has no plastic work and no larger reconstruction. The faces are as the cut leaves them, and may keep part of the boundary. r²SCAN relaxed the faces on a coarser mesh, and their energy is on the bicrystal's. The values in HSE06 and PBEsol are single points on r²SCAN's structures, scaled evenly to each method's own bulk volume. The bicrystal's mesh has 7 k-points (5 in HSE06), a Gaussian smearing of 0.01 eV is extrapolated to none, and the smooth cutoff's middle is 450 eV in r²SCAN, 390 eV in HSE06 and 450 eV in PBEsol. The search for lower electronic states was on for these energies.", "search": "Potentials only proposed the structures. 5,110 trials, many with annealing, varied the grains' slide and the boundary's number of atoms, in repeats of up to 2 coincidence cells. Most ran on Tersoff's and Kumagai's potentials for silicon, scaled to this lattice, and the learned potential PET-MAD ranked the best. The first two searches, which were independent, ended on the same energy. r²SCAN relaxed 3 candidates, and this is the lowest that ended soundly, or the simplest within 0.003 J/m² plus 0.7% of it. The cut is the weakest that the potential found among 150 flat and wavy ones, with the two weakest compared in r²SCAN.", "lab_check": "Our energies of semiconductors' boundaries have no lab check, as we found no usable measurement in Si or Ge.", "our_tests": "These are of samples from all our crystals. Of 62 boundaries searched again, about three times as long and from other seeds, 4 fell by 3 to 5% in energy and no other by over 1%. In 30, grains 1.7 times as thick changed the energy by 1.3% on average (at most 6.5%), and the excess volume by 0.03 Å (10% of its mean). Relaxing 13 again, with no symmetry and the program's own tolerances and test for saddles, left 12 within 0.5%, while one grain of the other transformed. On six, VASP's r²SCAN was within 3% of our DFT code's in the work of separation, and in the energy within 4%, or 0.003 J/m² for a twin of 0.02.", "doubts": ["Its work of separation is an upper bound, as a larger repeat or a further search may find a weaker cut.", "Some of these results are doubtful; see the notes after them."], "geometry": {"disorientation_deg": 60.0, "lower_grain's_directions": {"x": "[1-10]", "y": "[-7 -7 -10]"}, "r²SCAN_lattice_constants_A": [3.56, 3.56, 3.56], "in_series": ["the misorientation of the (111) twin, on other planes through [1-10], at 80.0° (the plane's inclination to (111))"]}, "boundary_energy_J_m2": {"r²SCAN": 2.566, "HSE06": 2.574, "PBEsol": 2.438}, "work_of_separation_J_m2": {"r²SCAN": 7.73, "HSE06": 8.55, "PBEsol": 8.74}, "agreement": "The methods agree on the sign of the boundary's energy, and span 5% of r²SCAN's value. The methods agree on the sign of the work of separation, and span 13% of r²SCAN's value.", "r²SCAN_plain_faces": {"about": "r²SCAN relaxed the perfect crystal's slab, 14 Å thick or more and in its smallest repeat, at the flat cut on this plane that the potential found weakest. Where the grains' planes differ, it's the mean of their two slabs. They weren't rebuilt, and here lie well above the faces that the boundary's own cut leaves. The work to those faces is the work of that cleaving less the boundary's energy.", "work_of_cleaving_the_perfect_crystal_J_m2": 11.7, "work_of_separation_to_those_faces_J_m2": 9.13}, "r²SCAN_form": {"about": "A bond joins atoms within 1.93 Å. An atom is disturbed if its nearest shells, of twelve or more atoms, lie, as a root mean square, over a tenth of the shortest bond from their places in either grain. A hole's radius is the distance from its middle to the nearest nucleus. Counts are for one boundary.", "excess_volume_A3_per_A2": 0.31, "repeat_in_coincidence_cells": 2, "repeat's_area_A2": 63.1, "the_boundary's_plane_is": "no mirror or glide plane", "disturbed_atoms_per_nm2": 126.9, "net_bonds_missing_per_nm2": 0.0, "bonds_cut_in_separation_per_nm2": 19.0, "shortest_distances_A": {"bicrystal": {"C–C": 1.47}, "bulk": {"C–C": 1.54}}, "roomiest_hole's_radius_A": {"bicrystal": 1.91, "bulk": 1.54}}, "r²SCAN_sites": {"about": "The 12 most disturbed of the boundary's unlike sites, and then the bulk's.", "columns": ["element", "height_over_the_boundary_A", "in_each_repeat", "bonds", "shortest_bond_A", "mean_bond_A", "voronoi_volume_A3", "bader_charge_e"], "rows": [["C", 1.24, 1, 4, 1.57, 1.6, 6.5, -0.01], ["C", 1.25, 1, 4, 1.56, 1.58, 6.3, 0.0], ["C", 0.09, 1, 4, 1.51, 1.53, 5.9, 0.01], ["C", 0.09, 1, 4, 1.51, 1.53, 5.9, 0.01], ["C", 0.21, 1, 4, 1.54, 1.55, 5.7, 0.02], ["C", -1.15, 1, 4, 1.54, 1.57, 6.0, -0.01], ["C", -1.17, 1, 4, 1.53, 1.56, 6.0, 0.0], ["C", 0.14, 1, 4, 1.53, 1.56, 6.0, 0.03], ["C", -0.24, 1, 4, 1.56, 1.59, 6.4, 0.02], ["C", -0.15, 1, 4, 1.55, 1.57, 6.0, 0.03], ["C", -0.38, 1, 4, 1.55, 1.58, 6.3, 0.01], ["C", -0.36, 1, 4, 1.55, 1.58, 6.4, 0.01], ["C", "bulk", null, 4, 1.54, 1.54, 5.6, 0.0]]}, "band_edges_eV": {"about": "The bicrystal's levels are of its sampled k-points alone, which can miss their extremes by tenths of an eV, and a level within about 0.05 eV of an edge can't be told from it. The grains' edges are the perfect crystal's, aligned by the potentials at the atoms in their middles, and where the grains differ, the edge nearer to midgap is taken, and their offset alone narrows the cell's gap. A level beyond its edge, or a gap wider than the crystal's, comes from that sampling or the thin grains, and means only that no level was found in the gap there.", "r²SCAN": {"gap": 4.46, "the_perfect_crystal's_gap": 4.36, "highest_filled_level_over_the_valence_edge": -0.3, "lowest_empty_level_over_the_conduction_edge": -0.19}, "HSE06": {"gap": 5.51, "the_perfect_crystal's_gap": 5.35, "highest_filled_level_over_the_valence_edge": -0.3, "lowest_empty_level_over_the_conduction_edge": -0.14}, "PBEsol": {"gap": 4.14, "the_perfect_crystal's_gap": 4.04, "highest_filled_level_over_the_valence_edge": -0.29, "lowest_empty_level_over_the_conduction_edge": -0.17}}, "r²SCAN_other_forms": [{"repeat_in_coincidence_cells": 2, "boundary_energy_J_m2": 2.719, "excess_volume_A3_per_A2": 0.17}, {"repeat_in_coincidence_cells": 2, "boundary_energy_J_m2": 2.885, "excess_volume_A3_per_A2": 0.34}], "r²SCAN_structure": {"about": "The relaxed bicrystal, in Cartesian Å. One boundary lies at z = 11.05, and the other at about 0.", "cell": [[5.035, 0.0, 0.0], [-1.259, 12.524, 0.0], [1.256, 5.487, 22.093]], "atoms": ["C 1.05 5.55 0.25", "C 2.73 5.55 0.25", "C 1.89 8.42 0.77", "C -0.63 8.39 0.79", "C 3.15 9.31 0.89", "C 0.63 9.33 0.91", "C 3.19 1.08 1.20", "C 0.58 1.09 1.21", "C 2.30 12.12 1.35", "C -1.04 12.13 1.36", "C 4.41 3.28 1.47", "C 1.89 3.19 1.49", "C 0.68 5.42 1.76", "C 3.10 5.42 1.76", "C 4.40 1.79 1.81", "C 1.89 1.66 1.81", "C 0.64 3.88 2.08", "C 3.14 3.88 2.08", "C 4.41 7.59 2.16", "C 1.89 7.59 2.18", "C 4.41 6.05 2.30", "C 1.89 6.06 2.43", "C 3.15 9.62 2.46", "C 0.63 9.64 2.46", "C 1.93 11.79 2.83", "C -0.67 11.80 2.83", "C 3.15 8.15 2.84", "C 0.63 8.16 2.85", "C 1.90 10.28 3.06", "C -0.64 10.29 3.06", "C 1.89 1.44 3.28", "C 4.40 1.48 3.29", "C 0.63 12.44 3.45", "C 3.14 12.45 3.53", "C 0.63 3.62 3.59", "C 3.14 3.62 3.60", "C 0.63 2.10 3.90", "C 4.41 5.77 3.91", "C 3.14 2.10 3.91", "C 1.89 5.78 3.95", "C 4.41 4.25 4.20", "C 1.89 4.25 4.21", "C 3.15 7.90 4.33", "C 0.63 7.90 4.33", "C 0.62 6.39 4.57", "C 3.16 6.39 4.57", "C 1.89 10.04 4.62", "C -0.63 10.04 4.62", "C 1.89 8.53 4.94", "C 4.40 8.53 4.94", "C 0.63 12.19 5.00", "C 3.14 12.21 5.03", "C 0.63 10.68 5.24", "C 3.14 10.68 5.25", "C 0.63 1.84 5.42", "C 3.14 1.85 5.42", "C -0.62 12.84 5.63", "C 1.88 12.85 5.67", "C 4.41 3.99 5.72", "C 1.89 3.99 5.73", "C 4.41 2.48 6.04", "C 1.89 2.48 6.05", "C 3.16 6.13 6.09", "C 0.62 6.13 6.09", "C 3.15 4.62 6.34", "C 0.63 4.62 6.34", "C 1.89 8.27 6.45", "C 4.41 8.27 6.46", "C 1.89 6.74 6.72", "C 0.63 10.43 6.76", "C 4.41 6.75 6.76", "C 3.14 10.43 6.76", "C 0.63 8.90 7.07", "C 3.14 8.90 7.07", "C -0.62 12.60 7.13", "C 1.89 12.61 7.22", "C 4.41 11.05 7.37", "C 1.89 11.08 7.38", "C 4.41 2.24 7.60", "C 1.88 2.24 7.60", "C 3.15 4.37 7.82", "C 0.63 4.37 7.82", "C 3.19 13.25 7.83", "C 0.59 13.25 7.84", "C 3.15 2.89 8.20", "C 0.63 2.90 8.21", "C 1.89 6.46 8.24", "C 4.40 6.47 8.36", "C 1.89 4.93 8.49", "C 4.40 4.93 8.51", "C 0.64 8.64 8.58", "C 3.14 8.64 8.58", "C 1.89 10.86 8.85", "C 4.41 10.74 8.86", "C 0.68 7.11 8.91", "C 3.10 7.11 8.91", "C 1.89 9.33 9.17", "C 4.41 9.24 9.20", "C 3.56 12.92 9.31", "C 0.22 12.92 9.31", "C 3.19 11.44 9.46", "C 0.58 11.44 9.46", "C 3.15 3.20 9.75", "C 0.63 3.21 9.77", "C 4.40 4.13 9.88", "C 1.89 4.10 9.90", "C 1.05 6.97 10.41", "C 2.72 6.97 10.41", "C 3.18 13.70 10.67", "C 0.59 13.71 10.69", "C 1.89 9.14 10.70", "C 4.41 8.99 10.78", "C 1.89 14.58 10.81", "C 4.39 14.64 10.89", "C 3.16 11.18 10.91", "C 0.62 11.19 10.92", "C 0.71 8.29 11.14", "C 3.07 8.29 11.14", "C 4.40 4.93 11.18", "C 1.89 4.81 11.26", "C 1.89 10.47 11.34", "C 0.68 5.77 11.36", "C 3.10 5.77 11.36", "C 4.40 10.40 11.37", "C 3.15 12.50 11.69", "C 0.62 12.51 11.71", "C 1.93 15.39 12.28", "C 4.37 15.40 12.30", "C 4.40 3.86 12.34", "C 1.89 3.74 12.42", "C 1.89 12.32 12.56", "C 1.04 7.95 12.57", "C 2.73 7.95 12.57", "C 4.40 12.31 12.57", "C 0.68 6.47 12.77", "C 3.10 6.47 12.77", "C 1.89 10.78 12.82", "C 4.40 10.75 12.83", "C 4.40 6.15 13.53", "C 0.64 10.34 13.58", "C 3.14 10.34 13.58", "C 2.30 14.54 13.58", "C 3.99 14.54 13.59", "C 1.89 6.03 13.59", "C 4.40 4.62 13.77", "C 0.67 8.80 13.81", "C 1.89 4.54 13.82", "C 3.11 8.80 13.82", "C 1.93 13.07 13.84", "C 4.37 13.06 13.84", "C 4.41 8.42 14.58", "C 5.64 4.23 14.61", "C 3.16 4.23 14.61", "C 0.63 12.69 14.63", "C 3.14 12.61 14.68", "C 1.88 8.43 14.68", "C 4.40 6.90 14.88", "C 1.94 15.27 14.90", "C 4.35 15.27 14.90", "C 0.63 11.12 14.91", "C 1.89 6.88 14.91", "C 3.14 11.09 14.93", "C 0.63 14.88 15.64", "C 3.15 6.52 15.69", "C 5.66 6.52 15.70", "C 4.41 10.73 15.71", "C 1.88 10.73 15.72", "C 3.14 14.90 15.78", "C 3.15 5.01 15.95", "C 5.65 5.01 15.95", "C 4.41 9.20 15.96", "C 0.63 13.39 15.98", "C 1.88 9.19 16.00", "C 3.14 13.38 16.02", "C 1.89 4.63 16.74", "C 3.15 8.82 16.76", "C 4.40 4.62 16.78", "C 0.62 8.81 16.80", "C 4.41 13.00 16.80", "C 1.88 13.00 16.80", "C 0.63 15.64 16.98", "C 3.15 7.28 17.03", "C 5.65 7.28 17.04", "C 4.41 11.49 17.06", "C 1.88 11.49 17.06", "C 3.14 15.65 17.12", "C 1.89 6.92 17.83", "C 3.15 11.13 17.85", "C 4.40 6.89 17.85", "C 4.46 15.26 17.86", "C 1.83 15.26 17.86", "C 0.63 11.11 17.88", "C 3.15 9.58 18.08", "C 1.89 5.40 18.08", "C 4.40 5.32 18.13", "C 1.87 13.78 18.14", "C 4.42 13.78 18.15", "C 0.62 9.60 18.18", "C 5.70 4.95 18.91", "C 3.11 4.94 18.91", "C 1.93 9.21 18.94", "C 3.14 13.47 18.94", "C 4.36 9.21 18.94", "C 0.63 13.39 18.99", "C 3.15 11.98 19.17", "C 4.82 15.99 19.17", "C 1.47 15.99 19.17", "C 1.90 7.67 19.18", "C 4.39 7.67 19.18", "C 0.63 11.86 19.23", "C 5.66 7.26 19.92", "C 3.14 7.23 19.94", "C 1.93 11.54 19.99", "C 4.35 11.54 19.99", "C 2.30 10.06 20.18", "C 5.67 5.70 20.18", "C 3.99 10.06 20.19", "C 3.14 5.69 20.19", "C 3.14 14.27 20.33", "C 0.63 14.15 20.42", "C 4.44 15.13 20.46", "C 1.85 15.15 20.47", "C 4.41 5.50 21.05", "C 1.88 5.51 21.06", "C 5.66 7.61 21.38", "C 1.93 12.24 21.40", "C 4.36 12.24 21.40", "C 3.14 7.54 21.41", "C 3.14 13.20 21.50", "C 0.63 13.08 21.57", "C 1.97 9.72 21.62", "C 4.32 9.72 21.62", "C 4.41 6.83 21.84", "C 1.87 6.83 21.85", "C 4.41 15.90 21.86", "C 1.88 15.95 21.95", "C 5.66 9.02 21.98", "C 3.14 8.87 22.06", "C 3.18 16.82 22.07", "C 0.59 16.83 22.09"]}, "notes_on_the_results": {"doubts": ["Few or none of the search's random starts led straight to this form, so a lower one may well exist.", "The grains are distorted even in their middles (an atom's neighbours lie up to 0.15 Å from their places), so the two boundaries interact. ", "Its other forms may differ from it only in their grains' thickness.", "In r²SCAN, HSE06 and PBEsol the cleaved cell is spin-polarised."]}, "run_times": ["search for the boundary's low forms, on Tersoff's potential for silicon (in LAMMPS) and the learned potential PET-MAD, 3 runs: 1,370 to 1,754 s each on 16 vCPUs (AMD EPYC).", "search for the boundary's low forms, on Kumagai's potential for silicon (in LAMMPS) and the learned potential PET-MAD, 3 runs: 1,309 to 1,748 s each on 16 vCPUs (AMD EPYC).", "r²SCAN relaxation of the bulk, in our DFT code (2 atoms): 4 s on 16 vCPUs (AMD EPYC).", "r²SCAN relaxation of one form of the boundary, with single points of it and of the perfect crystal, in our DFT code, 3 runs (240 to 252 atoms): 13 to 20 s each on one H100.", "r²SCAN single points of the bicrystal and the perfect crystal, in our DFT code, 3 runs (240 to 252 atoms): 16 to 22 s each on one H100.", "search for the weakest cut, on the learned potential PET-MAD (240 atoms): 303 s on 16 vCPUs (AMD EPYC).", "r²SCAN relaxation and single point of the cleaved cell, in our DFT code, 3 runs (80 to 240 atoms): 39 to 112 s each on one H100.", "HSE06 relaxation of the bulk, in our DFT code (2 atoms): 16 s on 16 vCPUs (AMD EPYC).", "HSE06 single points of the bicrystal and the perfect crystal, in our DFT code (240 atoms): 54 s on one H100.", "HSE06 single point of the cleaved cell, in our DFT code (240 atoms): 105 s on one H100.", "PBEsol relaxation of the bulk, in our DFT code (2 atoms): 5 s on 16 vCPUs (AMD EPYC).", "PBEsol single points of the bicrystal and the perfect crystal, in our DFT code (240 atoms): 12 s on one H100.", "PBEsol single point of the cleaved cell, in our DFT code (240 atoms): 45 s on one H100.", "search for the perfect crystal's weakest flat cut, on the learned potential PET-MAD (80 atoms): 67 s on 8 vCPUs (AMD EPYC).", "r²SCAN relaxation and single point of the cleaved cell, in our DFT code (28 atoms): 151 s on 8 vCPUs (Intel Xeon)."]}